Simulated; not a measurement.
{"film": "amorphous In–Sn oxide (In:Sn = 5:1)", "defect": "one H in an oxygen vacancy", "series": "Single H atoms in oxygen vacancies in amorphous In–Sn oxide (In:Sn = 5:1), from site to site", "method": "Plane-wave PAW DFT in our DFT code, at the one k-point (¼, ¼, ¼) and at the film's own fixed lattice. r²SCAN found the structures, with the middle of a smooth cutoff at 330 eV in the searches and then at 540 eV. HSE06, DD-PBE0 and HISS are single points at those structures, at 510 eV. DD-PBE0 has 1/ε∞ = 0.242 of exact exchange, by the film's calculated ε∞, and HISS is a double range-separated hybrid. An even number of electrons was relaxed without spin, and then tested for a lower magnetic state in r²SCAN, but in the hybrids only at saddles with a narrow gap. \"HSE06, relaxed\" is no single point, but has each structure converged again in HSE06. At each charge DFT relaxed starting structures about the site, and for a full shell that stayed there a learned potential proposed more. The lowest form at the site was taken, which needn't be the lowest in the cell. Where hops were searched, it then settled, step by step, into any lower minimum that it reaches with its electrons kept, either over less than 0.2 eV or, if that minimum is no hop away, by a way no higher than its lowest hop. Values are for the settled form unless they say otherwise. Only forms with the H on metal were searched, and a hydroxyl beside trapped electrons may lie lower, as one did by 1.1 eV in r²SCAN in a cell of amorphous SnO₂. Further electrons count as the defect's if a metal within 4.2 Å of the H has a good share of them, so their trap may be a new bond beside it. Some starts at −1 moved metals, an O or the H by 1 to 3 Å to make room for one, and how fast such a form arises is unknown. The learned potential followed up only the first round of those starts, and only where that gave a new or lower form. A hop moves an O or H by over 1.5 Å to another site, or changes what an H is bonded to. It keeps any trapped electrons at every minimum and saddle on its way, and in r²SCAN has a barrier back of at least 0.15 eV. Its barrier is r²SCAN's highest saddle over the start, with no zero-point energy or correction for images. Where it has several, those within 0.1 eV of that one were tested too, and some lower ones, as where its prefactor is large. Its rate adds the waiting time over any of them that lengthens the wait by a quarter or more in some method. An untested one may still be the slowest. A rate is along that one way, and counts no time in any minimum but the start. A hop's end may fall further. A single hop may be undone, so these aren't the activation energies of diffusion. Climbing-image nudged elastic bands (NEBs) ran towards the likeliest neighbouring minima. A saddle was sought at each hump, and any that converged was relaxed down both sides, until saddles, or NEBs with no hump, joined the two ends, or a few rounds had run. The lowest hops found are given, with each sort of end in turn. Rates are from harmonic transition-state theory with quantum modes and no thermal expansion, times Skodje and Truhlar's tunnelling factor for a parabolic barrier. A prefactor is one saddle's rate divided by exp(−barrier/kT), so it includes the zero-point energy, which the barrier leaves out. Every method's rate has r²SCAN's prefactor, in which any other mode within 15 cm⁻¹ of zero counts as 15. The modes are the whole cell's, at the lower cutoff. Structures and charges are r²SCAN's. A metal counts as bonded to O and to H within 2.65 and 2.45 Å for In and 2.6 and 2.35 Å for Sn. A bond to O is broken or made if it passes that by 0.15 Å on both sides. Coordinates are in Å from the O, the vacant site, the H or the middle of two H.", "film's_making": "The film is modelled by 6 cubic and periodic cells of 155 atoms, with no surface and no hydrogen of their own. They're fully oxidised (In at +3, Sn at +4), so no cation dopes them, and they have no carriers. A learned potential cooled each from a melt, at 30 K/ps from 1,900 to 700 K, at no pressure. Its cations began mixed at random, and cells so small can't show whether they would separate. 3 more of this film's cells were dropped for beginning to crystallise. r²SCAN relaxed the cells to zero pressure, though a cube keeps a shear stress, mostly of 1 to 2 GPa, and aged them: it put a vacancy (neutral, and +2) or a proton at each O, or a hydride beside each metal atom, relaxed, undid that and relaxed again, and kept forms that were over 0.04 eV lower with no O–O or metal–metal bond. A wider search can still find lower ones. A sputtered or ALD film isn't made so, and its structure may differ.", "known_errors": "A random sample of defects was repeated, across some tens of amorphous oxides of In or Sn with various other cations. At the same structures, 55 r²SCAN barriers differed in VASP by 0.04 eV (root mean square; 5% of their mean). Against the RPA at the same structures, 227 barriers differed by 14% of their mean in r²SCAN, 8% in HSE06, 7% in DD-PBE0 and 18% in HISS (root mean squares). On average r²SCAN's were 7% lower, and HISS's 7% higher. The following tests are of the same methods in amorphous In–Ga–Zn oxides, and not in this film. At 34 sites r²SCAN's search was repeated with twice the effort and another seed. Of their 50 lowest barriers, 37 stayed within 0.05 eV. The rest moved by a median of 24%, and three several-fold, mostly as the defect began in another form. At the full cutoff and with opposite finite differences, 12 hops' r²SCAN prefactors moved by 0.08 of a decade (root mean square; 20%), but the harmonic approximation itself wasn't tested. Converged again in cells eight times as large, in r²SCAN at the lower cutoff, 61 barriers moved by 0.10 eV (root mean square; 12% of their mean), and most where the defect rearranges the film widely. Nine more had saddles whose filled level lay over r²SCAN's conduction edge or within 0.3 eV of it, and at least four of those ionised. Even with their electrons kept at the defect, the nine fell by 25% on average (17% in HSE06 at those structures), and two by over 75%.", "lab_check": "Nothing that this method gives for defects in this film has been checked against measurements. Against six measured amorphous oxides with Sn or Mg, HSE06's gaps were on average 31% too narrow, and HISS's and DD-PBE0's 12 and 15% off (root mean squares). What follows is of the same method in oxides of In, Ga and Zn alone. We found no measured barrier or rate that is known to be this defect's, so these values are unchecked. Models of films' anneals and transistors' drift that were built on like calculations have missed their tests against measurements.", "cell": {"atoms": "In50 Sn10 O95", "side_Å": 12.69, "film's_density_g/cm³": 6.92}, "site": "cell 3, site 115 (In4), an O that was chosen at random, apart from its cell's others", "charges": [{"charge": "+1", "start": {"vacant_O_site_in_the_perfect_film": {"its_metals_(and_how_many_O_each_has)": "In at 2.12 Å (5 O), In at 2.13 Å (6 O), In at 2.19 Å (6 O), In at 2.23 Å (6 O)", "Bader_charge_e": -1.28, "electron's_potential_energy_over_the_mean_at_O_eV": 0.29}, "hydrogen_is": "H on metal", "hydrogen": [{"nearest_O_Å": 2.555, "its_metals": "In at 1.93 Å (4 O), In at 2.14 Å (5 O)", "Bader_charge_e": -0.5}]}, "search": "36 relaxations at neighbouring places, 4 NEBs and 6 saddles", "ionising": "It can give electrons to the conduction band, as it becomes a hydroxyl. In r²SCAN the lowest such way found has its top 0.67 eV over the start. That is only an upper bound, and has no rate, since the band lies well over its true edge at this k-point.", "hops": "None with a converged saddle and its electrons trapped all the way was found within about 3 eV, which doesn't show that there is none."}], "note_on_the_runs": "A run of rough relaxations has up to four, with the time of all and the steps of the longest.", "run_times": ["rough r²SCAN relaxations of a search, in our DFT code, 9 runs (155 atoms): 504 to 1,124 s each on 4 vCPUs (AMD EPYC, AMD EPYC 9755, Intel Xeon).", "rough r²SCAN bands, with their saddles and descents, in our DFT code, 4 runs (155 atoms): 688 to 13,803 s each on 4 vCPUs (AMD EPYC, AMD EPYC 9755, Intel Xeon).", "r²SCAN saddle search and single point, in our DFT code (155 atoms): 292 s on 8 vCPUs (AMD EPYC)."]}